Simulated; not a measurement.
{"subject": "a clean grain boundary", "material": "ZrN (rock salt)", "boundary": "Σ25 (430)[001] symmetric tilt boundary", "method": "Plane-wave PAW DFT in our DFT code, at 0 K, without vibrations or spin–orbit coupling. The cell is a periodic bicrystal of 100 atoms, with two equivalent boundaries about 12 Å apart. r²SCAN relaxed its atoms (to 0.01 eV/Å, from a shaken start in place of the program's test for saddles) and its third vector, with the other two held at r²SCAN's bulk lattice. The boundary's energy is the bicrystal's excess over the perfect crystal, on the same k-points in the plane. The work of separation is the energy to part one boundary into two faces in the same repeat, so it has no plastic work and no larger reconstruction. The faces are as the cut leaves them, and may keep part of the boundary. They may also be rough, or rebuild within that repeat as they relax. r²SCAN relaxed the faces on a coarser mesh, and their energy is on the bicrystal's. The values in PBEsol and RPBE are single points on r²SCAN's structures, scaled evenly to each method's own bulk volume. The bicrystal's mesh has 64 k-points, a Gaussian smearing of 0.15 eV is extrapolated to none, and the smooth cutoff's middle is 510 eV in r²SCAN, 480 eV in PBEsol and 480 eV in RPBE. The search for lower electronic states was on for these energies.", "search": "Potentials only proposed the structures. 1,130 trials, many with annealing, varied the grains' slide and the boundary's number of atoms, in repeats of up to 2 coincidence cells, at the crystal's own composition. Most ran on the learned potential NEP89, and the learned potential PET-MAD ranked the best. The first two searches, which were independent, ended on the same energy. r²SCAN relaxed 5 candidates, and this is the lowest that ended soundly, or the simplest within 0.003 J/m² plus 0.7% of it. The cut is the weaker in r²SCAN of the two weakest that the potential found in 744 trials, in the boundary's own repeat and a larger one. It tried flat and wavy cuts, and others from annealing which side each atom goes to, on a fitted count of broken bonds.", "lab_check": "Our energies of conducting compounds' boundaries have no lab check, as we found no usable measurement.", "our_tests": "These are of samples from all our crystals. Of 62 boundaries searched again, about three times as long and from other seeds, 4 fell by 3 to 5% in energy and no other by over 1%. In 30, grains 1.7 times as thick changed the energy by 1.3% on average (at most 6.5%), and the excess volume by 0.03 Å (10% of its mean). Relaxing 13 again, with no symmetry and the program's own tolerances and test for saddles, left 12 within 0.5%, while one grain of the other transformed. On six, VASP's r²SCAN was within 3% of our DFT code's in the work of separation, and in the energy within 4%, or 0.003 J/m² for a twin of 0.02.", "doubts": ["Its work of separation is an upper bound, as a larger repeat or a further search may find a weaker cut.", "Some of these results are doubtful; see the notes after them."], "geometry": {"relation": "The upper grain is the lower one turned by 180° about the boundary's normal.", "disorientation_deg": 16.3, "lower_grain's_directions": {"x": "[001]", "y": "[3-40]"}, "r²SCAN_lattice_constants_A": [4.586, 4.586, 4.586], "in_series": ["symmetric tilt about [001], at 73.7° (the tilt angle, which is 0° on (100))"]}, "boundary_energy_J_m2": {"r²SCAN": 1.798, "PBEsol": 1.928, "RPBE": 1.607}, "work_of_separation_J_m2": {"r²SCAN": 2.64, "PBEsol": 2.73, "RPBE": 1.88}, "agreement": "The methods agree on the sign of the boundary's energy, and span 18% of r²SCAN's value. The methods agree on the sign of the work of separation, and span 32% of r²SCAN's value.", "r²SCAN_plain_faces": {"about": "r²SCAN relaxed the perfect crystal's slab, 14 Å thick or more and in its smallest repeat, at the flat cut on this plane that the potential found weakest. Where the grains' planes differ, it's the mean of their two slabs. They weren't rebuilt, and here lie well above the faces that the boundary's own cut leaves. The work to those faces is the work of that cleaving less the boundary's energy.", "work_of_cleaving_the_perfect_crystal_J_m2": 5.08, "work_of_separation_to_those_faces_J_m2": 3.28}, "r²SCAN_form": {"about": "A bond joins unlike atoms within 2.87 Å, so any between like atoms go uncounted. An atom is disturbed if its nearest shells, of twelve or more atoms, lie, as a root mean square, over a tenth of the shortest bond from their places in either grain. A hole's radius is the distance from its middle to the nearest nucleus. Counts are for one boundary.", "excess_volume_A3_per_A2": 0.36, "repeat_in_coincidence_cells": 1, "repeat's_area_A2": 52.6, "the_boundary's_plane_is": "no mirror or glide plane", "disturbed_atoms_per_nm2": 41.8, "net_bonds_missing_per_nm2": 9.5, "bonds_cut_in_separation_per_nm2": 19.0, "shortest_distances_A": {"bicrystal": {"N–N": 2.91, "N–Zr": 2.11, "Zr–Zr": 2.95}, "bulk": {"N–N": 3.24, "N–Zr": 2.29, "Zr–Zr": 3.24}}, "roomiest_hole's_radius_A": {"bicrystal": 2.32, "bulk": 1.99}}, "r²SCAN_sites": {"about": "The 12 most disturbed of the boundary's unlike sites, and then the bulk's.", "columns": ["element", "height_over_the_boundary_A", "in_each_repeat", "bonds", "shortest_bond_A", "mean_bond_A", "voronoi_volume_A3", "bader_charge_e"], "rows": [["Zr", 1.47, 1, 5, 2.12, 2.24, 13.2, 1.66], ["N", 1.46, 1, 5, 2.13, 2.22, 12.8, -1.84], ["Zr", -1.48, 1, 5, 2.11, 2.23, 13.4, 1.76], ["N", -1.45, 1, 5, 2.11, 2.21, 13.1, -1.84], ["Zr", 0.19, 1, 5, 2.29, 2.38, 15.7, 1.75], ["N", 0.15, 1, 5, 2.28, 2.32, 15.1, -1.94], ["Zr", 2.0, 1, 5, 2.13, 2.27, 13.2, 2.02], ["Zr", -2.58, 1, 5, 2.11, 2.24, 13.3, 1.99], ["N", -2.5, 1, 5, 2.11, 2.26, 13.6, -1.91], ["N", 0.01, 1, 6, 2.21, 2.26, 11.5, -1.95], ["N", 2.3, 1, 6, 2.12, 2.35, 12.8, -1.93], ["Zr", 0.0, 1, 6, 2.14, 2.24, 11.2, 2.08], ["Zr", "bulk", null, 6, 2.29, 2.29, 12.1, 1.98], ["N", "bulk", null, 6, 2.29, 2.29, 12.1, -1.98]]}, "r²SCAN_other_forms": [{"repeat_in_coincidence_cells": 2, "boundary_energy_J_m2": 1.922, "excess_volume_A3_per_A2": 0.37}, {"repeat_in_coincidence_cells": 2, "boundary_energy_J_m2": 1.973, "excess_volume_A3_per_A2": 0.37}], "r²SCAN_structure": {"about": "The relaxed bicrystal, in Cartesian Å. One boundary lies at z = 11.82, and the other at about 0.", "cell": [[4.586, 0.0, 0.0], [2.293, 11.465, 0.0], [0.0, 0.0, 23.641]], "atoms": ["Zr 3.44 8.00 0.00", "N 5.73 8.07 0.01", "N 3.44 2.99 0.15", "Zr 1.15 2.95 0.19", "N 3.44 6.37 1.46", "Zr 5.73 6.34 1.47", "Zr 5.73 9.57 1.63", "N 3.44 9.55 1.64", "N 1.15 1.29 1.78", "Zr 3.44 1.21 1.79", "Zr 3.44 4.30 2.00", "N 1.15 4.39 2.30", "N 5.73 7.85 3.09", "Zr 3.44 7.76 3.16", "Zr 3.44 10.99 3.37", "N 5.73 10.97 3.39", "Zr 1.15 2.68 3.62", "N 3.44 2.70 3.67", "N 3.44 5.93 4.38", "Zr 5.73 5.94 4.41", "N 3.44 9.24 4.84", "Zr 5.73 9.18 4.87", "Zr 3.44 0.89 5.16", "N 1.15 0.89 5.17", "N 1.15 4.00 5.55", "Zr 3.44 4.10 5.56", "N 5.73 7.41 6.22", "Zr 3.44 7.40 6.22", "N 5.73 10.54 6.66", "Zr 3.44 10.53 6.71", "Zr 1.15 2.25 6.94", "N 3.44 2.21 6.94", "Zr 1.15 5.47 7.35", "N 3.44 5.49 7.44", "N 3.44 8.80 8.16", "Zr 5.73 8.76 8.19", "Zr 3.44 0.45 8.48", "N 1.15 0.41 8.51", "Zr 3.44 3.59 8.70", "N 1.15 3.60 8.73", "Zr 3.44 6.82 9.24", "N 5.73 6.93 9.32", "N 5.73 10.08 10.10", "Zr 1.15 1.86 10.20", "Zr 3.44 10.03 10.21", "N 3.44 1.87 10.23", "Zr 1.15 5.08 10.35", "N 3.44 5.04 10.37", "Zr 3.44 0.20 11.81", "N 1.15 0.23 11.81", "Zr 3.44 3.46 11.82", "N 1.15 3.40 11.83", "N 3.44 8.48 11.97", "Zr 5.73 8.51 12.01", "N 3.44 5.10 13.28", "Zr 1.15 5.12 13.29", "Zr 1.15 1.89 13.45", "N 3.44 1.92 13.46", "N 5.73 10.18 13.60", "Zr 3.44 10.25 13.61", "Zr 3.44 7.16 13.82", "N 5.73 7.08 14.12", "N 1.15 3.62 14.91", "Zr 3.44 3.71 14.98", "Zr 3.44 0.47 15.19", "N 1.15 0.49 15.21", "Zr 5.73 8.78 15.44", "N 3.44 8.76 15.49", "N 3.44 5.54 16.20", "Zr 1.15 5.53 16.23", "N 3.44 2.22 16.66", "Zr 1.15 2.28 16.69", "Zr 3.44 10.58 16.98", "N 5.73 10.58 16.99", "N 5.73 7.46 17.37", "Zr 3.44 7.37 17.38", "N 1.15 4.06 18.04", "Zr 3.44 4.06 18.05", "N 1.15 0.92 18.48", "Zr 3.44 0.93 18.53", "Zr 5.73 9.22 18.76", "N 3.44 9.25 18.76", "Zr 5.73 5.99 19.17", "N 3.44 5.97 19.26", "N 3.44 2.66 19.99", "Zr 1.15 2.70 20.01", "Zr 3.44 11.01 20.30", "N 5.73 11.05 20.33", "Zr 3.44 7.88 20.52", "N 5.73 7.86 20.55", "Zr 3.44 4.64 21.06", "N 1.15 4.54 21.14", "N 1.15 1.38 21.92", "Zr 5.73 9.61 22.02", "Zr 3.44 1.43 22.04", "N 3.44 9.60 22.05", "Zr 5.73 6.38 22.17", "N 3.44 6.43 22.20", "Zr 3.44 11.26 23.63", "N 5.73 11.24 23.63"]}, "notes_on_the_results": {"doubts": ["The grains are distorted even in their middles (an atom's neighbours lie up to 0.16 Å from their places), so the two boundaries interact. ", "Its other forms may differ from it only in their grains' thickness.", "In r²SCAN and RPBE the cleaved cell is spin-polarised."]}, "run_times": ["search for the boundary's low forms, on the learned potential NEP89 (in LAMMPS) and the learned potential PET-MAD, 2 runs: 481 to 819 s each on 16 vCPUs (AMD EPYC, Intel Xeon).", "r²SCAN relaxation of the bulk, in our DFT code (2 atoms): 17 s on 16 vCPUs (AMD EPYC).", "r²SCAN relaxation of one form of the boundary, with single points of it and of the perfect crystal, in our DFT code, 3 runs (100 to 112 atoms): 404 to 473 s each on 16 vCPUs (AMD EPYC, Intel Xeon).", "r²SCAN relaxation of one form of the boundary, with single points of it and of the perfect crystal, in our DFT code, 2 runs (200 to 204 atoms): 340 to 569 s each on 32 vCPUs (AMD EPYC).", "r²SCAN single points of the bicrystal and the perfect crystal, in our DFT code (100 atoms): 695 s on 32 vCPUs (AMD EPYC).", "search for the weakest cut, on the learned potential PET-MAD, 2 runs (100 to 200 atoms): 80 to 153 s each on 16 vCPUs (AMD EPYC).", "r²SCAN relaxation and single point of the cleaved cell, in our DFT code, 2 runs (100 atoms): 3,212 to 6,319 s each on 32 vCPUs (Intel Xeon).", "search for the weakest cut, by annealing on broken bonds and then on the learned potential PET-MAD, 2 runs (100 to 200 atoms): 134 to 232 s each on 16 vCPUs (AMD EPYC, Intel Xeon).", "r²SCAN relaxation and single point of the cleaved cell, in our DFT code, 3 runs (62 to 100 atoms): 113 to 157 s each on one H100.", "PBEsol relaxation of the bulk, in our DFT code (2 atoms): 16 s on 16 vCPUs (AMD EPYC).", "PBEsol single points of the bicrystal and the perfect crystal, in our DFT code (100 atoms): 29 s on one H100.", "PBEsol single point of the cleaved cell, in our DFT code (100 atoms): 77 s on one H100.", "RPBE relaxation of the bulk, in our DFT code (2 atoms): 15 s on 16 vCPUs (AMD EPYC).", "RPBE single points of the bicrystal and the perfect crystal, in our DFT code (100 atoms): 28 s on one H100.", "RPBE single point of the cleaved cell, in our DFT code (100 atoms): 54 s on one H100.", "r²SCAN single points of the bicrystal and the perfect crystal, in our DFT code, 2 runs (200 to 204 atoms): 68 to 138 s each on one H100.", "search for the perfect crystal's weakest flat cut, on the learned potential PET-MAD (62 atoms): 26 s on 8 vCPUs (AMD EPYC)."]}